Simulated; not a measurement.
{"formula": "LaMgNiGe2", "space_group": "P4/nmm", "property": "Bader charges", "method": {"name": "r²SCAN, with Bader's analysis of the density", "program": "our DFT code", "known_error": "In our tests on over 100 crystals, our DFT code's and VASP's mean charges of an element differed by 0.01 e in the median, and by about 0.3 e at most, in perchlorates, where our DFT code's match a calculation with all the electrons."}, "notes": ["Sites are numbered by element in the order of the structure's list, and are given only where an element's atoms differ by 0.05 e or more.", "A Bader charge is not an oxidation state: in a salt it's usually smaller, and in an alloy it also counts how the atoms share the space.", "Our own script averages the atoms' charges, and gives any maximum of the density on a bond between two like atoms of a non-metal or metalloid to those atoms.", "Electrons between the atoms, as in an electride, count as an atom's unless the density has a maximum there."], "values": {"mean_charges_e": {"La": 1.51, "Mg": 1.48, "Ni": -0.44, "Ge": -1.28}, "charges_of_unlike_sites_e": {"Ge1": -0.33, "Ge2": -2.23}, "mean_basin_volumes_Å3": {"La": 22.2, "Mg": 7.2, "Ni": 14.7, "Ge": 27.0}}, "structure": {"origin_choice": 2, "cell": {"a": 4.318, "c": 10.513}, "sites": [["La", "2c", 0.25, 0.25, 0.2787], ["Mg", "2a", 0.75, 0.25, 0], ["Ni", "2c", 0.25, 0.25, 0.6062], ["Ge", "2b", 0.75, 0.25, 0.5], ["Ge", "2c", 0.25, 0.25, 0.8345]], "relaxed_in": "r²SCAN", "starting_structure": "a guess, made by putting other elements into another crystal's structure, and relaxing or resizing it with learned potentials"}, "ground_state": {"method": "r²SCAN", "program": "our DFT code", "energy_above_hull_meV_per_atom": 0, "magnetic_order": "none"}, "run_times": {"this_property": ["Our DFT code, r²SCAN single point with Bader charges (10 atoms, 432 k-points): 32 s on 4 vCPUs (AMD EPYC)."]}}